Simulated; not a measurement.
{"formula": "Ba3Rh(BO3)3", "space_group": "R-3", "property": "Bader charges", "method": {"name": "r²SCAN, with Bader's analysis of the density", "program": "our DFT code", "known_error": "In our tests on over 100 crystals, our DFT code's and VASP's mean charges of an element differed by 0.01 e in the median, and by about 0.3 e at most, in perchlorates, where our DFT code's match a calculation with all the electrons."}, "notes": ["Sites are numbered by element in the order of the structure's list, and are given only where an element's atoms differ by 0.05 e or more.", "A Bader charge is not an oxidation state: in a salt it's usually smaller, and in an alloy it also counts how the atoms share the space.", "Our own script averages the atoms' charges, and gives any maximum of the density on a bond between two like atoms of a non-metal or metalloid to those atoms.", "The remaining notes are on the crystal's structure and ground state.", "In our tests on compounds of Rh, Ir, Pd, Pt or Au with oxygen or a halogen, the gap in r²SCAN was typically 30 to 50% narrower than HSE06's, which may itself be too wide."], "values": {"mean_charges_e": {"Ba": 1.62, "Rh": 1.42, "B": 2.39, "O": -1.5}, "charges_of_unlike_sites_e": {"O1": -1.59, "O2": -1.45, "O3": -1.45}, "mean_basin_volumes_Å3": {"Ba": 22.9, "Rh": 12.3, "B": 1.5, "O": 14.0}}, "structure": {"cell": {"a": 12.573, "c": 9.276}, "sites": [["Ba", "18f", 0.0372, 0.4699, 0.3014], ["Rh", "3a", 0, 0, 0], ["Rh", "3b", 0, 0, 0.5], ["B", "18f", 0.051, 0.1758, 0.2339], ["O", "18f", 0.0135, 0.2549, 0.1863], ["O", "18f", 0.0224, 0.8854, 0.1453], ["O", "18f", 0.0452, 0.1555, 0.3822]], "relaxed_in": "r²SCAN", "starting_structure": "a guess, made by putting other elements into another crystal's structure, and relaxing or resizing it with learned potentials"}, "ground_state": {"method": "r²SCAN", "program": "our DFT code", "energy_above_hull_meV_per_atom": 0, "magnetic_order": "none"}, "run_times": {"this_property": ["Our DFT code, r²SCAN single point with Bader charges (32 atoms, 100 k-points): 20 s on 16 vCPUs (AMD EPYC)."]}}